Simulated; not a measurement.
{"material": "P4₂/nmc HfO₂(001) on Fm-3m LiCl(100)", "family": "junctions of semiconductors and insulators", "design": {"substrate": "LiCl", "film": "HfO2 P4_2/nmc", "fit": 1}, "method": "One abrupt interface between two stoichiometric slabs in vacuum, at 0 K, with the film strained to the substrate. Indices are on the axes of each space group's standard setting. Each crystal was relaxed beforehand in r²SCAN+rVV10 in VASP. The learned potential PET-MAD ranked its faces and endings, and with D3 chose the arrangement, and but for magnetic metals and some other magnets set the film's thinning and inner displacements and each slab's far face, which DFT holds as they are. r²SCAN+rVV10 in our DFT code (PAW, 480 eV, dipole correction) relaxed up to 6 Å on each side of the interface, and the same atoms of each slab alone, for up to three pairs of endings. The values are those of the pair with the highest work of separation less the cost of its two cuts, which is the potential's less what the bare slabs gain in DFT. Band edges are those of the unstrained bulk crystals in HSE06, plus any spin–orbit shift from r²SCAN in VASP, lined up by the atoms' potentials in each slab's middle, and followed to the interface along any field there.", "check_against_measurements": {"summary": "The valence offsets were compared with published measurements on 103 pairs, whatever face was measured, and the conduction offsets on 40, many of them derived from measured gaps. They were 0.91 and 0.93 eV off (root mean square). Half of the valence offsets were within 0.38 eV, but 19 missed by over 1 eV, and the worst by 3.9 eV. Sorted afterwards, those with a face that is said to be made neutral by a partly filled plane, or with a warning of a field, did no better than predicting no change, and those with a gap of over 6 eV were about 1.2 eV off. The work and the dipole are unchecked. About a fifth of the library was added after this comparison: most of its magnets, ordered alloys and semimetals, every crystal of over 24 atoms, and those with Pr, Nd or a noble gas.", "properties": {"valence offset": {"bar": "missed, with a mean error in a change of 0.92 eV, against a bar of 0.35 and 1.76 for predicting no change", "least_change_taken_as_resolved": "0.95 eV"}, "conduction offset": {"bar": "missed, with a mean error in a change of 0.70 eV, against a bar of 0.35 and 1.42 for predicting no change", "least_change_taken_as_resolved": "0.95 eV"}}}, "known_limit": "Our DFT code often warns that a k-mesh, which is shifted off Γ, lacks the crystal's symmetry. For 107 bulk crystals with that warning, the HSE06 gaps were within 0.1 eV of VASP's. Its effect on the slabs is untested.", "warnings": ["Nothing tests how far the two crystals would react in time, or whether this interface could be grown. Other faces, endings or oxygen contents can give very different values."], "substrate": {"formula": "LiCl", "space_group": "Fm-3m", "lattice_lengths_A": [5.083, 5.083, 5.083], "face": "(100)", "cells_in_the_ending": 1, "outer_planes_before_relaxing": "LiCl, LiCl at 2.5 Å", "on_the_relaxed_bare_face": "each element's outermost atom lies at a depth of 0.0 Å for Cl and 0.2 Å for Li", "hse06_gap_eV": 7.89, "r2scan_rvv10_gap_without_spin_orbit_coupling_eV": 7.33, "spin_orbit_coupling_included": false, "bare_ionisation_energy_eV": 7.85, "bare_electron_affinity_eV": -0.04}, "film": {"formula": "HfO2", "space_group": "P4_2/nmc", "lattice_lengths_A": [3.564, 3.564, 5.152], "face": "(001)", "cells_in_the_ending": 1, "outer_planes_before_relaxing": "O, Hf at 1.0 Å, O at 2.1 Å, O at 2.6 Å", "on_the_relaxed_bare_face": "each element's outermost atom lies at a depth of 0.0 Å for O and 0.9 Å for Hf", "note": "The lattice lengths are the unstrained crystal's, and the bare levels the strained film's.", "hse06_gap_eV": 6.3, "r2scan_rvv10_gap_without_spin_orbit_coupling_eV": 5.16, "spin_orbit_coupling_included": true, "bare_ionisation_energy_eV": 9.04, "bare_electron_affinity_eV": 2.73}, "fit": "1 cell of HfO₂(001) on 1 of LiCl(100), with [010] along [011], in 12.9 Å² and 37 atoms; the film is strained by +0.8% and +0.8% in the plane and −0.2% along its normal", "values": {"valence_offset_eV": -0.31, "conduction_offset_eV": -1.9, "work_of_separation_J_per_m2": 1.13, "shortest_distance_across_A": 1.89, "interface_dipole_eV": 0.87, "alignment": "staggered (type II), with the lower conduction edge in HfO₂ and the higher valence edge in LiCl"}, "standard_errors": {}, "definitions": {"valence_offset_eV": "The film's valence edge less the substrate's.", "conduction_offset_eV": "The film's conduction edge less the substrate's.", "work_of_separation_J_per_m2": "The energy to part the interface into two relaxed slabs, with the film still strained.", "shortest_distance_across_A": "The shortest distance between an atom of the substrate and one of the film.", "interface_dipole_eV": "How far joining raises the film's levels against the substrate's, from where a common vacuum level puts them."}, "search": ["the learned potential PET-MAD, with D3's dispersion, relaxed 32 placings, and has a work of separation of 1.08 J/m² for this one", "LiCl ends, before relaxing and in one cell of its face, in LiCl, LiCl at 2.5 Å", "HfO₂ ends, before relaxing and in one cell of its face, in O, Hf at 1.0 Å, O at 2.1 Å, O at 2.6 Å"], "other_endings": [], "bonding": "shortest distance across 1.89 Å (O–Li, the film's atom first); contacts within 1.17 times their covalent radii and 0.7 Å of both atoms' shortest: O–Li 7.7 per nm² at 1.89 Å, Hf–Cl 7.7 per nm² at 3.22 Å", "structure": {"cell_A": [[3.594, 0.0, 0.0], [0.0, 3.594, 0.0], [0.0, 0.0, 50.4]], "symbols": "Li Cl Li Cl Li Cl Li Cl Li Cl Li Cl Li Cl Li Cl O Hf O O Hf O O Hf O O Hf O O Hf O O Hf O O Hf O", "substrate_atoms": 16, "positions_from_the_learned_potential_A": [[1.8, 1.8, 6.81], [0.0, 3.59, 6.63], [0.01, 0.01, 9.17], [1.8, 1.79, 9.24], [1.8, 1.8, 11.76], [0.0, 0.0, 11.76], [0.0, 0.0, 14.3], [1.8, 1.8, 14.3], [1.8, 1.8, 16.84], [0.0, 0.0, 16.84], [0.0, 0.0, 19.38], [1.8, 1.8, 19.38], [1.8, 1.8, 21.92], [0.0, 0.0, 21.91], [0.01, 0.02, 24.4], [1.81, 1.81, 24.48], [1.89, 1.13, 43.77], [0.09, 1.13, 42.84], [0.1, 2.92, 41.92], [1.88, 1.13, 41.17], [1.86, 2.92, 40.21], [0.07, 2.93, 39.22], [1.86, 1.14, 38.61], [0.07, 1.13, 37.61], [0.07, 2.93, 36.58], [1.86, 1.13, 36.07], [1.86, 2.93, 35.04], [0.07, 2.93, 34.01], [1.86, 1.13, 33.5], [0.07, 1.13, 32.47], [0.05, 2.93, 31.47], [1.85, 1.15, 30.85], [1.86, 2.92, 29.88], [0.06, 3.19, 28.93], [1.86, 1.63, 28.07], [0.06, 1.84, 27.17], [0.03, 0.01, 26.29]], "relaxed_positions_A": [[1.8, 1.8, 6.81], [0.0, 3.59, 6.63], [0.01, 0.01, 9.17], [1.8, 1.79, 9.24], [1.8, 1.8, 11.76], [0.0, 0.0, 11.76], [0.0, 0.0, 14.3], [1.8, 1.8, 14.3], [1.8, 1.8, 16.84], [0.0, 0.0, 16.84], [0.0, 0.0, 19.38], [1.8, 1.8, 19.38], [1.8, 1.8, 21.92], [0.01, 0.0, 21.91], [0.01, 0.01, 24.41], [1.81, 1.8, 24.48], [1.89, 1.12, 43.76], [0.09, 1.12, 42.84], [0.09, 2.92, 41.92], [1.88, 1.12, 41.17], [1.86, 2.92, 40.21], [0.06, 2.93, 39.22], [1.86, 1.13, 38.61], [0.06, 1.13, 37.6], [0.06, 2.93, 36.58], [1.86, 1.13, 36.06], [1.86, 2.92, 35.03], [0.06, 2.93, 34.0], [1.86, 1.13, 33.49], [0.06, 1.13, 32.46], [0.05, 2.93, 31.46], [1.84, 1.15, 30.85], [1.85, 2.92, 29.88], [0.06, 3.19, 28.93], [1.85, 1.62, 28.08], [0.05, 1.84, 27.18], [0.03, 0.01, 26.3]], "largest_force_eV_per_A": 0.009}, "run_times": ["structure search with the learned potential PET-MAD and D3 (37 atoms): 192 s on 16 vCPUs (Intel Xeon).", "r²SCAN+rVV10 potentials and edges of a bulk crystal in our DFT code, 2 runs (2 to 6 atoms): 4 to 7 s each on 16 vCPUs (AMD EPYC).", "HSE06 band edges of a bulk crystal in our DFT code, 2 runs (2 to 6 atoms): 4 to 7 s each on 16 vCPUs (AMD EPYC).", "r²SCAN+rVV10 relaxation of a slab in our DFT code, 3 runs (16 to 37 atoms): 11 to 63 s each on 16 vCPUs (AMD EPYC, Intel Xeon).", "r²SCAN+rVV10 single point of a slab in our DFT code, 3 runs (16 to 37 atoms): 10 to 64 s each on 16 vCPUs (AMD EPYC, Intel Xeon)."]}